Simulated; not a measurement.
{"material": "Pm-3m NbIr₃(111) on P-3m1 CaMg₂Bi₂(0001)", "family": "metals on semiconductors and insulators", "design": {"substrate": "CaMg2Bi2", "film": "NbIr3", "fit": 1}, "method": "One abrupt interface between two stoichiometric slabs in vacuum, at 0 K, with the film strained to the substrate. Indices are on the axes of each space group's standard setting. Each crystal was relaxed beforehand in r²SCAN+rVV10 in VASP. The learned potential PET-MAD ranked its faces and endings, and with D3 chose the arrangement, and but for magnetic metals and some other magnets set the film's thinning and inner displacements and each slab's far face, which DFT holds as they are. r²SCAN+rVV10 in our DFT code (PAW, 480 eV, dipole correction) relaxed up to 6 Å on each side of the interface, and the same atoms of each slab alone, for up to three pairs of endings. The values are those of the pair with the highest work of separation less the cost of its two cuts, which is the potential's less what the bare slabs gain in DFT. Band edges are those of the unstrained bulk crystals in HSE06, plus any spin–orbit shift, lined up by the atoms' potentials in each slab's middle, and followed to the interface along any field there. The spin–orbit shifts of CaMg₂Bi₂ are HSE06's own, on that build. They're how far the whole zone's edges move, against the mean potential, when the coupling is turned on.", "check_against_measurements": {"summary": "The barriers were compared with published measurements on 249 pairs, whatever face was measured and with a pair's two barriers related by its measured gap, and were 0.45 eV off for electrons and 0.53 for holes (root mean square), with the largest misses on wide gaps. Their differences between two substrates under one metal beat predicting none, though for electrons only narrowly without the gaps of over 5 eV, but those between two metals on one substrate didn't: they were 0.44 eV off against 0.38, though 70% of those measured at 0.2 eV or more had the right sign. The works were compared with those of 62 pairs, mostly from liquid drops on ceramics or glass and then raised by 28% (the median by which the solid metals' calculated surface energies exceed their liquids' measured surface tensions), and were 0.76 J/m² too high on average, most of all on nitrides, SiC and diamond, and their differences were worse than predicting none (1.04 against 0.54 J/m²). The dipole is unchecked. Where two metals' barriers were calculated to differ by 0.65 eV or more, the measured difference was typically a third of that, so a ranking of metals is the calculation's, and may not hold in real contacts. The 25 electron barriers that were calculated at 0.6 eV or less, with 1.5 eV or more for holes, were 0.5 eV too low on average. About a fifth of the library was added after this comparison: most of its magnets, ordered alloys and semimetals, every crystal of over 24 atoms, and those with Pr, Nd or a noble gas. Eleven electron barriers with those metals, seven of them Cr's, were then 0.77 eV off, or 0.43 without Cr on BN, which was 2.2 eV too low. Three more were stopped unfinished.", "properties": {"electron barrier": {"bar": "missed, with an error in a change of substrate of 0.63 eV, against a bar of 0.40 and 1.31 for predicting no change", "least_change_taken_as_resolved": "0.65 eV"}, "hole barrier": {"bar": "missed, with an error in a change of substrate of 0.80 eV, against a bar of 0.40 and 1.71 for predicting no change", "least_change_taken_as_resolved": "0.8 eV"}}, "failed": {"a barrier's change between two metals on one substrate": "an error of 0.44 eV, against a bar of 0.40 and 0.38 for predicting no change", "work of separation": "an error in a change of 1.04 J/m², against a bar of 0.45 and 0.54 for predicting no change"}}, "known_limit": "Against measurements of liquid metals on crystals with a gap, this method's works of separation did worse than predicting no change. They are those of ideal, clean faces, and can be many times the measured ones, above all on diamond, SiC and nitrides.", "warnings": ["Nothing tests how far the two crystals would react in time, or whether this interface could be grown. Other faces, endings or oxygen contents can give very different values."], "caution": "Some of these results are doubtful; see the notes after them.", "substrate": {"formula": "CaMg2Bi2", "space_group": "P-3m1", "lattice_lengths_A": [4.734, 4.734, 7.651], "face": "(0001)", "cells_in_the_ending": 1, "outer_planes_before_relaxing": "Mg, Bi at 1.0 Å, Ca at 2.8 Å", "on_the_relaxed_bare_face": "each element's outermost atom lies at a depth of 0.0 Å for Mg, 0.6 Å for Bi and 2.6 Å for Ca", "hse06_gap_eV": 0.5, "r2scan_rvv10_gap_without_spin_orbit_coupling_eV": 1.05, "spin_orbit_coupling_included": true, "bare_ionisation_energy_eV": 3.22, "bare_electron_affinity_eV": 2.72}, "film": {"formula": "NbIr3", "space_group": "Pm-3m", "lattice_lengths_A": [3.888, 3.888, 3.888], "face": "(111)", "cells_in_the_ending": 1, "outer_planes_before_relaxing": "NbIr₃, NbIr₃ at 2.2 Å", "on_the_relaxed_bare_face": "each element's outermost atom lies at a depth of 0.0 Å for Nb and 0.0 Å for Ir", "note": "The lattice lengths are the unstrained crystal's, and the bare levels the strained film's.", "bare_work_function_eV": 5.35}, "fit": "3 cells of NbIr₃(111) on 4 of CaMg₂Bi₂(0001), with [11-2] along [11-20], in 77.6 Å² and 132 atoms; the film is strained by −0.6% and −0.6% in the plane and +0.4% along its normal", "values": {"electron_barrier_eV": 0.23, "hole_barrier_eV": 0.27, "work_of_separation_J_per_m2": 2.06, "shortest_distance_across_A": 2.64, "interface_dipole_eV": 2.39}, "standard_errors": {}, "definitions": {"electron_barrier_eV": "The substrate's conduction edge less the Fermi level.", "hole_barrier_eV": "The Fermi level less the substrate's valence edge.", "work_of_separation_J_per_m2": "The energy to part the interface into two relaxed slabs, with the film still strained.", "shortest_distance_across_A": "The shortest distance between an atom of the substrate and one of the film.", "interface_dipole_eV": "How far joining raises the film's levels against the substrate's, from where a common vacuum level puts them."}, "search": ["the learned potential PET-MAD, with D3's dispersion, relaxed 32 placings, and has a work of separation of 2.15 J/m² for this one", "CaMg₂Bi₂ ends, before relaxing and in one cell of its face, in Mg, Bi at 1.0 Å, Ca at 2.8 Å", "NbIr₃ ends, before relaxing and in one cell of its face, in NbIr₃, NbIr₃ at 2.2 Å"], "other_endings": [], "bonding": "shortest distance across 2.64 Å (Ir–Mg, the film's atom first); contacts within 1.17 times their covalent radii and 0.7 Å of both atoms' shortest: Ir–Mg 11.6 per nm² at 2.64–2.72 Å, Ir–Bi 5.2 per nm² at 2.93–3.34 Å, Nb–Mg 3.9 per nm² at 2.94–2.96 Å, Nb–Bi 3.9 per nm² at 3.24–3.28 Å", "structure": {"cell_A": [[9.468, 0.0, 0.0], [-4.734, 8.2, 0.0], [0.0, 0.0, 48.0]], "symbols": "Mg Bi Ca Bi Mg Mg Bi Ca Bi Mg Mg Bi Ca Bi Mg Mg Bi Ca Bi Mg Mg Bi Ca Bi Mg Mg Bi Ca Bi Mg Mg Bi Ca Bi Mg Mg Bi Ca Bi Mg Mg Bi Ca Bi Mg Mg Bi Ca Bi Mg Mg Bi Ca Bi Mg Mg Bi Ca Bi Mg Nb Ir Ir Ir Nb Ir Ir Ir Nb Ir Ir Ir Nb Ir Ir Ir Nb Ir Ir Ir Nb Ir Ir Ir Nb Ir Ir Ir Nb Ir Ir Ir Nb Ir Ir Ir Nb Ir Ir Ir Nb Ir Ir Ir Nb Ir Ir Ir Nb Ir Ir Ir Nb Ir Ir Ir Nb Ir Ir Ir Nb Ir Ir Ir Nb Ir Ir Ir Nb Ir Ir Ir", "substrate_atoms": 60, "positions_from_the_learned_potential_A": [[2.37, 1.37, 7.08], [0.0, 2.74, 7.7], [0.0, 0.0, 9.66], [2.37, 1.37, 11.52], [0.0, 2.73, 12.52], [2.37, 1.37, 14.49], [0.0, 2.73, 15.48], [0.0, 0.0, 17.33], [2.37, 1.37, 19.17], [0.0, 2.73, 20.17], [2.37, 1.37, 22.14], [-0.0, 2.72, 23.17], [4.73, 8.14, 24.94], [2.34, 1.35, 27.22], [0.02, 2.98, 27.5], [-0.0, 5.47, 7.08], [-2.37, 6.84, 7.7], [-2.36, 4.1, 9.66], [0.0, 5.47, 11.52], [-2.37, 6.83, 12.52], [0.0, 5.47, 14.49], [-2.37, 6.83, 15.48], [-2.37, 4.1, 17.33], [0.0, 5.47, 19.17], [-2.37, 6.83, 20.17], [0.0, 5.47, 22.14], [-2.36, 6.84, 23.17], [7.09, 4.09, 24.93], [-0.08, 5.65, 26.9], [-2.62, 6.73, 27.5], [7.1, 1.37, 7.08], [4.73, 2.74, 7.7], [4.74, 0.0, 9.66], [7.1, 1.37, 11.52], [4.73, 2.73, 12.52], [7.1, 1.37, 14.49], [4.73, 2.73, 15.48], [4.73, 0.0, 17.33], [7.1, 1.37, 19.17], [4.73, 2.73, 20.17], [7.1, 1.37, 22.14], [4.72, 2.74, 23.17], [4.77, 0.03, 24.94], [7.27, 1.34, 26.89], [4.9, 2.56, 27.5], [4.73, 5.47, 7.08], [2.37, 6.84, 7.7], [2.37, 4.1, 9.66], [4.73, 5.47, 11.52], [2.37, 6.83, 12.52], [4.73, 5.47, 14.49], [2.37, 6.83, 15.48], [2.37, 4.1, 17.33], [4.73, 5.47, 19.17], [2.37, 6.83, 20.17], [4.73, 5.47, 22.14], [2.36, 6.83, 23.14], [2.31, 4.11, 24.95], [4.6, 5.3, 26.9], [2.36, 6.84, 27.64], [5.49, 6.8, 40.92], [7.84, 2.73, 40.9], [-1.62, 5.41, 40.9], [5.53, 4.07, 40.9], [7.06, 4.07, 38.77], [4.7, 8.17, 38.72], [4.7, 5.44, 38.72], [-2.4, 6.81, 38.72], [-0.82, 6.81, 36.46], [6.28, 5.44, 36.46], [-3.19, 8.17, 36.46], [-0.82, 4.07, 36.46], [5.49, 6.81, 34.26], [7.86, 2.71, 34.22], [-1.61, 5.44, 34.22], [5.49, 4.07, 34.22], [7.06, 4.07, 31.9], [4.71, 8.17, 31.97], [4.69, 5.43, 32.0], [-2.4, 6.8, 31.96], [-0.78, 6.79, 29.81], [6.28, 5.41, 29.77], [6.3, 2.71, 29.77], [-0.85, 4.08, 29.78], [5.49, 1.34, 40.92], [3.11, 5.47, 40.9], [3.11, 8.14, 40.9], [0.79, 6.8, 40.9], [2.33, 6.81, 38.77], [4.7, 2.7, 38.72], [-0.03, 8.17, 38.72], [7.07, 1.34, 38.72], [8.64, 1.34, 36.46], [1.54, 8.17, 36.46], [6.28, 2.71, 36.46], [3.91, 6.81, 36.46], [5.49, 1.34, 34.26], [3.12, 5.44, 34.22], [3.13, 8.17, 34.22], [0.76, 6.81, 34.22], [2.33, 6.81, 31.86], [4.7, 2.7, 31.96], [-0.04, 8.18, 31.97], [7.08, 1.34, 32.0], [8.62, 1.31, 29.81], [6.27, 0.0, 29.76], [1.52, 5.41, 29.74], [3.94, 6.8, 29.76], [0.76, 4.07, 40.92], [3.11, 0.0, 40.9], [3.11, 2.67, 40.9], [0.79, 1.34, 40.9], [2.33, 1.34, 38.77], [-0.03, 5.44, 38.72], [-0.03, 2.71, 38.72], [2.33, 4.07, 38.72], [3.91, 4.07, 36.46], [1.54, 2.71, 36.46], [1.54, 5.44, 36.46], [3.91, 1.34, 36.46], [0.76, 4.07, 34.26], [-1.61, 8.17, 34.22], [3.12, 2.71, 34.22], [0.75, 1.34, 34.22], [2.33, 1.34, 31.94], [-0.03, 5.45, 32.0], [-0.03, 2.71, 31.96], [2.33, 4.07, 31.97], [3.91, 4.11, 29.81], [1.54, 2.69, 29.74], [-3.18, 8.18, 29.74], [3.9, 1.34, 29.74]], "relaxed_positions_A": [[2.37, 1.37, 7.08], [0.0, 2.74, 7.7], [0.0, 0.0, 9.66], [2.37, 1.37, 11.52], [0.0, 2.73, 12.52], [2.37, 1.37, 14.49], [0.0, 2.73, 15.48], [0.0, 0.0, 17.33], [2.37, 1.37, 19.17], [0.0, 2.73, 20.17], [2.37, 1.37, 22.14], [0.0, 2.71, 23.15], [4.74, 8.1, 24.97], [2.34, 1.36, 27.27], [0.0, 3.02, 27.53], [-0.0, 5.47, 7.08], [-2.37, 6.84, 7.7], [-2.36, 4.1, 9.66], [0.0, 5.47, 11.52], [-2.37, 6.83, 12.52], [0.0, 5.47, 14.49], [-2.37, 6.83, 15.48], [-2.37, 4.1, 17.33], [0.0, 5.47, 19.17], [-2.37, 6.83, 20.17], [0.0, 5.47, 22.14], [-2.35, 6.84, 23.15], [7.09, 4.09, 24.93], [-0.09, 5.67, 26.8], [-2.64, 6.7, 27.53], [7.1, 1.37, 7.08], [4.73, 2.74, 7.7], [4.74, 0.0, 9.66], [7.1, 1.37, 11.52], [4.73, 2.73, 12.52], [7.1, 1.37, 14.49], [4.73, 2.73, 15.48], [4.73, 0.0, 17.33], [7.1, 1.37, 19.17], [4.73, 2.73, 20.17], [7.1, 1.37, 22.14], [4.71, 2.74, 23.15], [4.8, 0.05, 24.97], [7.31, 1.32, 26.78], [4.97, 2.53, 27.54], [4.73, 5.47, 7.08], [2.37, 6.84, 7.7], [2.37, 4.1, 9.66], [4.73, 5.47, 11.52], [2.37, 6.83, 12.52], [4.73, 5.47, 14.49], [2.37, 6.83, 15.48], [2.37, 4.1, 17.33], [4.73, 5.47, 19.17], [2.37, 6.83, 20.17], [4.73, 5.47, 22.14], [2.37, 6.83, 23.12], [2.28, 4.13, 24.98], [4.58, 5.28, 26.86], [2.34, 6.83, 27.63], [5.5, 6.81, 40.94], [7.84, 2.74, 40.91], [-1.62, 5.41, 40.91], [5.53, 4.07, 40.91], [7.06, 4.08, 38.78], [4.7, 8.17, 38.73], [4.7, 5.44, 38.73], [-2.4, 6.81, 38.73], [-0.82, 6.81, 36.48], [6.28, 5.45, 36.48], [-3.19, 8.18, 36.48], [-0.82, 4.08, 36.48], [5.49, 6.81, 34.27], [7.86, 2.71, 34.23], [-1.61, 5.45, 34.23], [5.49, 4.07, 34.23], [7.07, 4.09, 31.93], [4.7, 8.18, 31.98], [4.69, 5.43, 32.0], [-2.39, 6.81, 31.97], [-0.78, 6.8, 29.8], [6.28, 5.42, 29.79], [6.31, 2.73, 29.8], [-0.85, 4.1, 29.8], [5.5, 1.34, 40.94], [3.11, 5.47, 40.91], [3.11, 8.14, 40.91], [0.79, 6.81, 40.91], [2.33, 6.81, 38.78], [4.7, 2.71, 38.73], [-0.03, 8.18, 38.73], [7.07, 1.34, 38.73], [8.65, 1.34, 36.48], [1.54, 8.18, 36.48], [6.28, 2.71, 36.48], [3.91, 6.81, 36.48], [5.49, 1.35, 34.27], [3.12, 5.44, 34.23], [3.13, 8.18, 34.23], [0.76, 6.82, 34.23], [2.34, 6.82, 31.86], [4.71, 2.72, 31.97], [-0.03, 8.18, 31.98], [7.09, 1.34, 32.0], [8.62, 1.32, 29.79], [6.28, 0.01, 29.77], [1.53, 5.42, 29.76], [3.95, 6.81, 29.76], [0.76, 4.07, 40.94], [3.11, 0.0, 40.91], [3.11, 2.68, 40.91], [0.79, 1.34, 40.91], [2.33, 1.34, 38.78], [-0.03, 5.44, 38.73], [-0.03, 2.71, 38.73], [2.33, 4.08, 38.73], [3.91, 4.08, 36.48], [1.54, 2.71, 36.48], [1.55, 5.44, 36.48], [3.91, 1.34, 36.48], [0.76, 4.08, 34.28], [-1.61, 8.18, 34.22], [3.12, 2.71, 34.21], [0.76, 1.34, 34.22], [2.34, 1.35, 31.93], [-0.03, 5.47, 32.0], [-0.03, 2.71, 31.96], [2.34, 4.09, 31.98], [3.9, 4.12, 29.8], [1.54, 2.7, 29.75], [-3.17, 8.18, 29.75], [3.9, 1.36, 29.75]], "largest_force_eV_per_A": 0.044}, "notes_on_the_results": {"warnings": ["The comparison with measurements had no search of the whole zone, and took every spin–orbit shift from r²SCAN, so it doesn't test how the edges of CaMg₂Bi₂ are found here."]}, "run_times": ["structure search with the learned potential PET-MAD and D3 (132 atoms): 241 s on 16 vCPUs (AMD EPYC).", "r²SCAN+rVV10 potentials and edges of a bulk crystal in our DFT code (5 atoms): 5 s on 16 vCPUs (AMD EPYC).", "HSE06 band edges of a bulk crystal in our DFT code (5 atoms): 15 s on 16 vCPUs (AMD EPYC).", "r²SCAN+rVV10 relaxation of a slab in our DFT code, 3 runs (60 to 132 atoms): 42 to 622 s each on 16 vCPUs (Intel Xeon).", "r²SCAN+rVV10 single point of a slab in our DFT code (132 atoms): 175 s on 60 vCPUs (AMD EPYC).", "r²SCAN+rVV10 single point of a slab in our DFT code, 2 runs (60 to 72 atoms): 94 to 117 s each on 16 vCPUs (Intel Xeon).", "HSE06 band edges of CaMg₂Bi₂, at listed points and over the zone, in our DFT code (5 atoms): 13 s on 16 vCPUs (AMD EPYC).", "HSE06 band edges of CaMg₂Bi₂ over the zone, without and with spin–orbit coupling, each started from r²SCAN, in our DFT code (5 atoms): 109 s on 16 vCPUs (Intel Xeon)."]}